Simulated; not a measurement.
{"material": "Pnma NiSi(111) on Immm RbO(011)", "family": "metals on semiconductors and insulators", "design": {"substrate": "RbO", "film": "NiSi", "fit": 1}, "method": "One abrupt interface between two stoichiometric slabs in vacuum, at 0 K, with the film strained to the substrate. Indices are on the axes of each space group's standard setting. Each crystal was relaxed beforehand in r²SCAN+rVV10 in VASP. The learned potential PET-MAD ranked its faces and endings, and with D3 chose the arrangement, and but for magnetic metals and some other magnets set the film's thinning and inner displacements and each slab's far face, which DFT holds as they are. r²SCAN+rVV10 in our DFT code (PAW, 480 eV, dipole correction) relaxed up to 6 Å on each side of the interface, and the same atoms of each slab alone, for up to three pairs of endings. The values are those of the pair with the highest work of separation less the cost of its two cuts, which is the potential's less what the bare slabs gain in DFT. Band edges are those of the unstrained bulk crystals in HSE06, plus any spin–orbit shift from r²SCAN in VASP, lined up by the atoms' potentials in each slab's middle, and followed to the interface along any field there.", "check_against_measurements": {"summary": "The barriers were compared with published measurements on 249 pairs, whatever face was measured and with a pair's two barriers related by its measured gap, and were 0.45 eV off for electrons and 0.53 for holes (root mean square), with the largest misses on wide gaps. Their differences between two substrates under one metal beat predicting none, though for electrons only narrowly without the gaps of over 5 eV, but those between two metals on one substrate didn't: they were 0.44 eV off against 0.38, though 70% of those measured at 0.2 eV or more had the right sign. The works were compared with those of 62 pairs, mostly from liquid drops on ceramics or glass and then raised by 28% (the median by which the solid metals' calculated surface energies exceed their liquids' measured surface tensions), and were 0.76 J/m² too high on average, most of all on nitrides, SiC and diamond, and their differences were worse than predicting none (1.04 against 0.54 J/m²). The dipole is unchecked. Where two metals' barriers were calculated to differ by 0.65 eV or more, the measured difference was typically a third of that, so a ranking of metals is the calculation's, and may not hold in real contacts. The 25 electron barriers that were calculated at 0.6 eV or less, with 1.5 eV or more for holes, were 0.5 eV too low on average. About a fifth of the library was added after this comparison: most of its magnets, ordered alloys and semimetals, every crystal of over 24 atoms, and those with Pr, Nd or a noble gas. Eleven electron barriers with those metals, seven of them Cr's, were then 0.77 eV off, or 0.43 without Cr on BN, which was 2.2 eV too low. Three more were stopped unfinished.", "properties": {"electron barrier": {"bar": "missed, with an error in a change of substrate of 0.63 eV, against a bar of 0.40 and 1.31 for predicting no change", "least_change_taken_as_resolved": "0.65 eV"}, "hole barrier": {"bar": "missed, with an error in a change of substrate of 0.80 eV, against a bar of 0.40 and 1.71 for predicting no change", "least_change_taken_as_resolved": "0.8 eV"}}, "failed": {"a barrier's change between two metals on one substrate": "an error of 0.44 eV, against a bar of 0.40 and 0.38 for predicting no change", "work of separation": "an error in a change of 1.04 J/m², against a bar of 0.45 and 0.54 for predicting no change"}}, "known_limit": "Against measurements of liquid metals on crystals with a gap, this method's works of separation did worse than predicting no change. They are those of ideal, clean faces, and can be many times the measured ones, above all on diamond, SiC and nitrides. Our DFT code often warns that a k-mesh, which is shifted off Γ, lacks the crystal's symmetry. For 107 bulk crystals with that warning, the HSE06 gaps were within 0.1 eV of VASP's. Its effect on the slabs is untested.", "warnings": ["Nothing tests how far the two crystals would react in time, or whether this interface could be grown. Other faces, endings or oxygen contents can give very different values."], "substrate": {"formula": "RbO", "space_group": "Immm", "lattice_lengths_A": [4.14, 5.951, 7.025], "face": "(011)", "cells_in_the_ending": 1, "outer_planes_before_relaxing": "Rb, O at 0.5 Å, O at 1.7 Å, Rb at 2.2 Å", "on_the_relaxed_bare_face": "each element's outermost atom lies at a depth of 0.0 Å for Rb and 0.6 Å for O", "hse06_gap_eV": 3.5, "r2scan_rvv10_gap_without_spin_orbit_coupling_eV": 2.21, "spin_orbit_coupling_included": true, "bare_ionisation_energy_eV": 2.63, "bare_electron_affinity_eV": -0.87}, "film": {"formula": "NiSi", "space_group": "Pnma", "lattice_lengths_A": [5.109, 3.329, 5.567], "face": "(111)", "cells_in_the_ending": 1, "outer_planes_before_relaxing": "Ni, NiSi at 0.8 Å, NiSi₂ at 1.2 Å, Si at 1.5 Å (the cut goes through a plane of Ni₂, and leaves it partly filled, with Ni)", "on_the_relaxed_bare_face": "each element's outermost atom lies at a depth of 0.0 Å for Ni and 0.3 Å for Si", "note": "The lattice lengths are the unstrained crystal's, and the bare levels the strained film's.", "bare_work_function_eV": 4.76}, "fit": "3 cells of NiSi(111) on 6 of RbO(011), with [10-1] along [3-11], in 114.3 Å² and 216 atoms; the film is strained by +2.6% and −2.2% in the plane and +0.0% along its normal", "values": {"electron_barrier_eV": 2.59, "hole_barrier_eV": 0.91, "work_of_separation_J_per_m2": 0.57, "shortest_distance_across_A": 1.88, "interface_dipole_eV": 3.05}, "standard_errors": {}, "definitions": {"electron_barrier_eV": "The substrate's conduction edge less the Fermi level.", "hole_barrier_eV": "The Fermi level less the substrate's valence edge.", "work_of_separation_J_per_m2": "The energy to part the interface into two relaxed slabs, with the film still strained.", "shortest_distance_across_A": "The shortest distance between an atom of the substrate and one of the film.", "interface_dipole_eV": "How far joining raises the film's levels against the substrate's, from where a common vacuum level puts them."}, "search": ["the learned potential PET-MAD, with D3's dispersion, relaxed 48 placings of 3 pairs of endings, and has a work of separation of 0.73 J/m² for this one", "RbO ends, before relaxing and in one cell of its face, in Rb, O at 0.5 Å, O at 1.7 Å, Rb at 2.2 Å", "NiSi ends, before relaxing and in one cell of its face, in Ni, NiSi at 0.8 Å, NiSi₂ at 1.2 Å, Si at 1.5 Å (the cut goes through a plane of Ni₂, and leaves it partly filled, with Ni)"], "other_endings": ["in the same DFT with NiSi ending in Ni₂, NiSi at 1.1 Å, NiSi₂ at 1.4 Å, Si at 1.8 Å, which ranks 0.06 J/m² behind: electron barrier 2.59 eV, hole barrier 0.91 eV, dipole +2.79 eV and work of separation 0.61 J/m², with a bare work function of 4.51 eV for NiSi and Ni–O nearest across (its joined cell's furthest atom, of O, moved 1.11 Å)", "in the same DFT with NiSi ending in NiSi, NiSi₂ at 0.4 Å, Si at 0.8 Å, Ni₂ at 1.6 Å, which ranks 0.20 J/m² behind: electron barrier 2.66 eV, hole barrier 0.84 eV, dipole +3.00 eV and work of separation 0.47 J/m², with a bare work function of 4.79 eV for NiSi and Si–Rb nearest across (its joined cell's furthest atom, of Si, moved 0.56 Å)"], "bonding": "shortest distance across 1.88 Å (Ni–O, the film's atom first); contacts within 1.17 times their covalent radii and 0.7 Å of both atoms' shortest: Ni–O 0.9 per nm² at 1.88 Å, Ni–Rb 7.9 per nm² at 2.98–3.91 Å, Si–Rb 7.9 per nm² at 3.32–3.79 Å", "structure": {"cell_A": [[-6.21, 4.603, 0.0], [-6.21, -13.81, 0.0], [0.0, 0.0, 43.2]], "symbols": "Rb O O Rb Rb O O Rb Rb O O Rb Rb O O Rb Rb O O Rb Rb O O Rb Rb O O Rb Rb O O Rb Rb O O Rb Rb O O Rb Rb O O Rb Rb O O Rb Rb O O Rb Rb O O Rb Rb O O Rb Rb O O Rb Rb O O Rb Rb O O Rb Rb O O Rb Rb O O Rb Rb O O Rb Rb O O Rb Rb O O Rb Rb O O Rb Ni Si Ni Si Si Ni Si Ni Ni Si Ni Si Si Ni Si Ni Ni Si Ni Si Si Ni Si Ni Ni Si Ni Si Si Ni Si Ni Ni Si Ni Si Si Ni Si Ni Ni Si Ni Si Si Ni Si Ni Ni Si Ni Si Si Ni Si Ni Ni Si Ni Si Si Ni Si Ni Ni Si Ni Si Si Ni Si Ni Ni Si Ni Si Si Ni Si Ni Ni Si Ni Si Si Ni Si Ni Ni Si Ni Si Si Ni Si Ni Ni Si Ni Si Si Ni Si Ni Ni Si Ni Si Si Ni Si Ni Ni Si Ni Si Si Ni Si Ni", "substrate_atoms": 96, "positions_from_the_learned_potential_A": [[-8.29, -7.58, 6.67], [-8.3, -4.75, 7.23], [-6.23, -8.37, 8.38], [-6.22, -5.56, 8.92], [-6.21, -8.3, 11.24], [-6.21, -5.5, 11.78], [-8.28, -9.13, 12.93], [-8.28, -6.33, 13.47], [-8.28, -9.06, 15.78], [-8.28, -6.26, 16.32], [-8.28, -5.28, 17.48], [-6.2, -7.07, 18.02], [-8.28, -5.25, 20.32], [-6.16, -7.02, 20.76], [-6.2, -6.06, 21.89], [-8.29, -7.78, 22.66], [-4.15, -7.58, 6.67], [-4.16, -4.75, 7.23], [-8.3, -3.76, 8.38], [-8.29, -0.96, 8.92], [-8.28, -3.7, 11.24], [-8.28, -0.9, 11.78], [-4.14, -9.13, 12.93], [-4.14, -6.33, 13.47], [-4.14, -9.06, 15.78], [-4.14, -6.26, 16.32], [-4.14, -5.28, 17.48], [-8.29, -2.46, 18.04], [-4.06, -5.16, 20.52], [-8.19, -2.46, 20.8], [-8.22, -1.54, 21.96], [-4.18, -7.89, 22.57], [-6.22, -2.98, 6.67], [-6.23, -0.15, 7.23], [-4.16, -3.76, 8.38], [-4.15, -0.96, 8.92], [-4.14, -3.7, 11.24], [-4.14, -0.9, 11.78], [-6.21, -4.52, 12.93], [-6.21, -1.73, 13.47], [-6.21, -4.45, 15.78], [-6.21, -1.66, 16.32], [-6.21, -0.68, 17.48], [-4.14, -2.46, 17.97], [-6.05, -0.74, 20.66], [-4.1, -2.43, 21.97], [-4.15, -1.42, 23.05], [-6.48, -3.49, 22.98], [-2.08, -2.98, 6.67], [-2.09, -0.15, 7.23], [-6.23, 0.84, 8.38], [-6.22, 3.65, 8.92], [-6.21, 0.91, 11.24], [-6.21, 3.7, 11.78], [-2.07, -4.52, 12.93], [-2.07, -1.73, 13.47], [-2.07, -4.45, 15.78], [-2.07, -1.66, 16.32], [-2.07, -0.68, 17.48], [-6.21, 2.12, 18.05], [-2.18, -0.68, 20.7], [-6.27, 2.09, 20.86], [-6.25, 3.11, 21.96], [-1.73, -3.49, 22.96], [-4.15, 1.63, 6.67], [-10.37, -9.36, 7.23], [-2.09, 0.84, 8.38], [-8.29, -10.16, 8.92], [-2.07, 0.91, 11.24], [-8.28, -10.11, 11.78], [-4.14, 0.08, 12.93], [-4.14, 2.88, 13.47], [-4.14, 0.15, 15.78], [-4.14, 2.95, 16.32], [-10.35, -9.88, 17.48], [-8.28, -11.7, 18.03], [-10.46, -9.8, 20.34], [-8.33, -11.68, 20.82], [-8.3, -10.57, 21.8], [-4.08, 1.69, 22.79], [-6.22, -12.18, 6.67], [-6.23, -9.36, 7.23], [-10.37, -8.37, 8.38], [-10.36, -5.56, 8.92], [-10.35, -8.3, 11.24], [-10.35, -5.5, 11.78], [-6.21, -13.73, 12.93], [-6.21, -10.93, 13.47], [-6.21, -13.66, 15.78], [-6.21, -10.86, 16.32], [-6.21, -9.88, 17.48], [-10.35, -7.08, 18.02], [-6.22, -9.82, 20.29], [-10.39, -7.06, 20.82], [-10.37, -6.03, 21.88], [-6.26, -12.27, 22.74], [-7.29, -2.47, 36.53], [-6.77, -4.64, 36.23], [-2.16, -4.77, 35.92], [-3.74, -3.11, 35.91], [-3.2, -0.77, 36.04], [-4.65, 0.88, 35.66], [-6.11, -0.85, 35.61], [-5.74, -3.08, 34.74], [-8.2, -3.88, 34.5], [-7.8, 0.05, 33.79], [-3.17, -0.06, 33.64], [-4.87, -4.7, 33.42], [-3.98, -2.27, 33.44], [-5.67, -0.77, 33.29], [-7.25, -2.41, 33.08], [-6.88, -4.64, 32.33], [-3.13, -3.95, 32.07], [-2.8, -0.06, 31.37], [-4.36, -1.7, 31.15], [-6.1, -0.21, 31.02], [-5.11, -3.94, 30.94], [-6.85, -2.45, 30.81], [-2.19, -2.55, 30.59], [-8.07, -0.21, 29.87], [-4.33, 0.49, 29.64], [-3.97, -1.75, 28.9], [-5.53, -3.38, 28.63], [-7.21, -1.87, 28.5], [-6.33, 0.55, 28.5], [-1.83, -2.56, 28.32], [-3.4, -4.2, 28.17], [-3.01, -0.26, 27.5], [-5.42, -1.09, 27.17], [-5.02, -3.26, 26.31], [-6.52, -4.99, 26.33], [-2.04, -1.84, 25.98], [-7.44, -1.04, 26.03], [-9.06, -11.67, 26.05], [-4.45, 0.47, 25.81], [-4.1, -1.66, 24.93], [-1.08, -0.94, 36.53], [-6.77, 1.5, 36.23], [-2.16, 1.37, 35.92], [-9.95, -10.78, 35.91], [-9.41, -8.44, 36.04], [-10.86, -6.79, 35.66], [-6.11, -13.13, 35.61], [-5.74, 3.05, 34.74], [-1.99, -2.35, 34.5], [-7.8, -12.22, 33.79], [-9.38, -7.73, 33.64], [-4.87, 1.44, 33.42], [-10.19, -9.94, 33.44], [-11.88, -8.44, 33.29], [-1.04, -0.87, 33.08], [-6.88, 1.5, 32.33], [-3.13, 2.19, 32.07], [-9.01, -7.73, 31.37], [-10.57, -9.37, 31.15], [-6.1, -12.48, 31.02], [-5.11, 2.2, 30.94], [-0.64, -0.91, 30.81], [-8.4, -10.22, 30.59], [-1.87, 1.34, 29.88], [-10.54, -7.18, 29.64], [-10.18, -9.4, 28.87], [-5.55, 2.76, 28.67], [-1.01, -0.33, 28.53], [-6.33, -11.72, 28.53], [-8.03, -10.22, 28.32], [-3.41, 1.96, 28.19], [-9.21, -7.94, 27.46], [-11.7, -8.74, 27.2], [-5.12, 2.85, 26.34], [-6.6, 1.15, 26.29], [-8.0, -9.54, 25.9], [-1.29, 0.47, 26.04], [-9.04, -5.53, 26.03], [-10.62, -7.2, 25.71], [-10.12, -9.36, 25.44], [-7.29, -8.61, 36.53], [-6.77, -10.78, 36.23], [-8.37, -6.3, 35.92], [-9.95, -4.65, 35.91], [-3.2, -6.91, 36.04], [-4.65, -5.26, 35.66], [-6.11, -6.99, 35.61], [-5.74, -9.22, 34.74], [-8.2, -10.02, 34.5], [-7.8, -6.08, 33.79], [-3.17, -6.2, 33.64], [-11.08, -6.24, 33.42], [-3.98, -8.41, 33.44], [-5.67, -6.91, 33.29], [-7.25, -8.55, 33.08], [-6.88, -10.78, 32.33], [-9.34, -5.48, 32.07], [-2.8, -6.2, 31.37], [-4.36, -7.83, 31.15], [-6.1, -6.34, 31.02], [-5.11, -10.07, 30.94], [-6.85, -8.58, 30.81], [-8.4, -4.08, 30.59], [-8.08, -6.33, 29.89], [-4.33, -5.64, 29.64], [-3.95, -7.87, 28.89], [-5.53, -9.51, 28.68], [-7.23, -8.01, 28.53], [-6.34, -5.58, 28.55], [-8.03, -4.09, 28.33], [-9.61, -5.74, 28.17], [-2.99, -6.4, 27.47], [-5.47, -7.19, 27.25], [-5.12, -9.46, 26.35], [-6.56, -11.18, 26.29], [-8.01, -3.38, 26.0], [-7.44, -7.15, 26.09], [-2.83, -4.02, 26.04], [-4.43, -5.66, 25.69], [-3.91, -7.83, 25.54]], "relaxed_positions_A": [[-8.29, -7.58, 6.67], [-8.3, -4.75, 7.23], [-6.23, -8.37, 8.38], [-6.22, -5.56, 8.92], [-6.21, -8.3, 11.24], [-6.21, -5.5, 11.78], [-8.28, -9.13, 12.93], [-8.28, -6.33, 13.47], [-8.28, -9.06, 15.78], [-8.28, -6.26, 16.32], [-8.28, -5.28, 17.48], [-6.2, -7.08, 18.0], [-8.25, -5.23, 20.28], [-6.14, -7.01, 20.76], [-6.18, -6.03, 21.86], [-8.28, -7.8, 22.61], [-4.15, -7.58, 6.67], [-4.16, -4.75, 7.23], [-8.3, -3.76, 8.38], [-8.29, -0.96, 8.92], [-8.28, -3.7, 11.24], [-8.28, -0.9, 11.78], [-4.14, -9.13, 12.93], [-4.14, -6.33, 13.47], [-4.14, -9.06, 15.78], [-4.14, -6.26, 16.32], [-4.14, -5.28, 17.48], [-8.29, -2.47, 18.02], [-4.05, -5.13, 20.48], [-8.16, -2.46, 20.81], [-8.18, -1.48, 21.92], [-4.13, -7.87, 22.52], [-6.22, -2.98, 6.67], [-6.23, -0.15, 7.23], [-4.16, -3.76, 8.38], [-4.15, -0.96, 8.92], [-4.14, -3.7, 11.24], [-4.14, -0.9, 11.78], [-6.21, -4.52, 12.93], [-6.21, -1.73, 13.47], [-6.21, -4.45, 15.78], [-6.21, -1.66, 16.32], [-6.21, -0.68, 17.48], [-4.14, -2.47, 17.94], [-6.01, -0.73, 20.6], [-4.04, -2.39, 22.04], [-4.27, -1.37, 23.09], [-6.45, -3.49, 22.94], [-2.08, -2.98, 6.67], [-2.09, -0.15, 7.23], [-6.23, 0.84, 8.38], [-6.22, 3.65, 8.92], [-6.21, 0.91, 11.24], [-6.21, 3.7, 11.78], [-2.07, -4.52, 12.93], [-2.07, -1.73, 13.47], [-2.07, -4.45, 15.78], [-2.07, -1.66, 16.32], [-2.07, -0.68, 17.48], [-6.21, 2.1, 18.04], [-2.17, -0.68, 20.61], [-6.23, 2.12, 20.86], [-6.23, 3.18, 21.9], [-1.66, -3.5, 22.92], [-4.15, 1.63, 6.67], [-10.37, -9.36, 7.23], [-2.09, 0.84, 8.38], [-8.29, -10.16, 8.92], [-2.07, 0.91, 11.24], [-8.28, -10.11, 11.78], [-4.14, 0.08, 12.93], [-4.14, 2.88, 13.47], [-4.14, 0.15, 15.78], [-4.14, 2.95, 16.32], [-10.35, -9.88, 17.48], [-8.28, -11.71, 18.02], [-10.41, -9.78, 20.28], [-8.31, -11.67, 20.83], [-8.27, -10.55, 21.79], [-4.08, 1.7, 22.73], [-6.22, -12.18, 6.67], [-6.23, -9.36, 7.23], [-10.37, -8.37, 8.38], [-10.36, -5.56, 8.92], [-10.35, -8.3, 11.24], [-10.35, -5.5, 11.78], [-6.21, -13.73, 12.93], [-6.21, -10.93, 13.47], [-6.21, -13.66, 15.78], [-6.21, -10.86, 16.32], [-6.21, -9.88, 17.48], [-10.35, -7.09, 17.99], [-6.21, -9.8, 20.26], [-10.36, -7.04, 20.81], [-10.35, -6.02, 21.85], [-6.25, -12.33, 22.68], [-7.3, -2.42, 36.55], [-6.79, -4.58, 36.26], [-2.17, -4.71, 35.94], [-3.75, -3.06, 35.93], [-3.21, -0.71, 36.06], [-4.66, 0.94, 35.68], [-6.12, -0.79, 35.63], [-5.75, -3.03, 34.76], [-8.21, -3.82, 34.53], [-7.81, 0.11, 33.81], [-3.18, -0.0, 33.66], [-4.88, -4.65, 33.44], [-3.99, -2.22, 33.46], [-5.68, -0.71, 33.31], [-7.26, -2.35, 33.1], [-6.89, -4.58, 32.35], [-3.14, -3.89, 32.1], [-2.81, -0.0, 31.39], [-4.37, -1.64, 31.18], [-6.11, -0.15, 31.05], [-5.12, -3.88, 30.96], [-6.86, -2.39, 30.83], [-2.21, -2.49, 30.61], [-8.08, -0.15, 29.89], [-4.34, 0.53, 29.67], [-3.98, -1.71, 28.9], [-5.55, -3.34, 28.66], [-7.25, -1.85, 28.53], [-6.33, 0.58, 28.51], [-1.85, -2.54, 28.34], [-3.42, -4.18, 28.18], [-3.05, -0.25, 27.47], [-5.46, -1.11, 27.18], [-5.06, -3.27, 26.3], [-6.56, -5.02, 26.32], [-2.05, -1.88, 25.98], [-7.48, -1.06, 26.01], [-9.09, -11.72, 26.07], [-4.51, 0.45, 25.78], [-4.09, -1.65, 24.94], [-1.09, -0.88, 36.55], [-6.79, 1.55, 36.26], [-2.17, 1.43, 35.94], [-9.96, -10.73, 35.93], [-9.42, -8.38, 36.06], [-10.87, -6.73, 35.68], [-6.12, -13.07, 35.63], [-5.75, 3.11, 34.76], [-2.0, -2.29, 34.53], [-7.81, -12.16, 33.81], [-9.39, -7.67, 33.66], [-4.88, 1.49, 33.44], [-10.2, -9.89, 33.46], [-11.89, -8.38, 33.31], [-1.05, -0.82, 33.1], [-6.89, 1.56, 32.35], [-3.14, 2.25, 32.1], [-9.02, -7.67, 31.39], [-10.58, -9.31, 31.18], [-6.11, -12.42, 31.05], [-5.12, 2.26, 30.96], [-0.65, -0.85, 30.83], [-8.42, -10.16, 30.61], [-1.88, 1.39, 29.9], [-10.54, -7.13, 29.68], [-10.2, -9.37, 28.87], [-5.56, 2.8, 28.68], [-1.04, -0.3, 28.54], [-6.32, -11.7, 28.51], [-8.05, -10.21, 28.33], [-3.42, 1.98, 28.2], [-9.25, -7.92, 27.44], [-11.73, -8.76, 27.18], [-5.15, 2.83, 26.32], [-6.64, 1.12, 26.31], [-8.07, -9.58, 25.91], [-1.31, 0.44, 26.02], [-9.07, -5.56, 26.07], [-10.66, -7.21, 25.67], [-10.17, -9.38, 25.38], [-7.3, -8.55, 36.55], [-6.79, -10.72, 36.26], [-8.38, -6.24, 35.94], [-9.96, -4.59, 35.93], [-3.21, -6.85, 36.06], [-4.66, -5.2, 35.68], [-6.12, -6.93, 35.63], [-5.75, -9.16, 34.76], [-8.21, -9.96, 34.53], [-7.81, -6.03, 33.81], [-3.18, -6.14, 33.66], [-11.09, -6.18, 33.44], [-3.99, -8.35, 33.46], [-5.68, -6.85, 33.31], [-7.26, -8.49, 33.1], [-6.89, -10.72, 32.35], [-9.35, -5.42, 32.1], [-2.81, -6.14, 31.39], [-4.37, -7.78, 31.18], [-6.11, -6.29, 31.05], [-5.12, -10.02, 30.96], [-6.86, -8.53, 30.83], [-8.42, -4.03, 30.61], [-8.09, -6.28, 29.91], [-4.33, -5.6, 29.67], [-3.97, -7.84, 28.89], [-5.55, -9.47, 28.69], [-7.26, -7.98, 28.54], [-6.33, -5.56, 28.54], [-8.04, -4.07, 28.34], [-9.63, -5.72, 28.19], [-3.03, -6.38, 27.46], [-5.5, -7.21, 27.23], [-5.14, -9.48, 26.34], [-6.59, -11.21, 26.28], [-8.06, -3.42, 26.0], [-7.47, -7.18, 26.05], [-2.88, -4.05, 26.05], [-4.47, -5.67, 25.67], [-3.95, -7.85, 25.5]], "largest_force_eV_per_A": 0.146}, "run_times": ["structure search with the learned potential PET-MAD and D3 (216 atoms): 850 s on 16 vCPUs (AMD EPYC).", "r²SCAN+rVV10 potentials and edges of a bulk crystal in our DFT code (4 atoms): 5 s on 16 vCPUs (AMD EPYC).", "HSE06 band edges of a bulk crystal in our DFT code (4 atoms): 6 s on 16 vCPUs (AMD EPYC).", "r²SCAN+rVV10 relaxation of a slab in our DFT code, 7 runs (96 to 216 atoms): 150 to 1,807 s each on 16 vCPUs (AMD EPYC, Intel Xeon).", "r²SCAN+rVV10 single point of a slab in our DFT code, 7 runs (96 to 216 atoms): 85 to 566 s each on 16 vCPUs (AMD EPYC)."]}